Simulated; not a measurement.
{"property": "segregation of a dopant, solute or vacancy to a planar fault", "host": "Ru", "host_structure": "hcp", "fault": "coherent twin boundary on (1 0 -1 1)", "guest": "As on a site of Ru", "series": ["Guests on sites of Ru at the coherent twin boundary on (1 0 -1 1) in hcp Ru"], "definition": "A segregation energy is that of the cell with the guest at a site, less that with it at the reference, 8.4 Å from the fault's middle. A negative one means that the fault binds the guest. The crystal is mirrored across the boundary.", "method": "r²SCAN, with plane waves and PAW, in a fixed periodic cell of 252 sites, in which the faults lie 19 Å apart and the guest 9.7 Å from its images. The learned potential PET-MAD, which knows no charge, relaxed 15 starts, with the guest or its neighbours pushed off each site. r²SCAN relaxed every atom, from each ideal site, keeping each start's symmetry. The plane waves faded out smoothly about a cutoff of 450 eV, with Gaussian smearing of 0.2 eV, and energies are taken to zero width. It was relaxed on 4×3×1 k-points, and its energy is on 7×6×1 (generalised). The DFT code's search for lower electronic states ran on each final structure, on the coarser mesh, and included magnetic ones. PBEsol and RPBE repeated the main sites as single points on r²SCAN's structures, at 360 and 360 eV. The structures were scaled by 0.996 for PBEsol and 1.011 for RPBE, which brings the pure host to that functional's own volume. There is no spin–orbit coupling, and no vibration or temperature. Neighbours are listed out to 3.22 Å, or to 1.22 times the nearest one's distance if that is more.", "known_errors": "These segregation energies haven't been checked against measurements. Wider or longer cells, or denser k-meshes, moved the energies of ten substitutional solutes in nonmagnetic elemental metals by 0.005 eV (5%) on average, and at most by 0.02. Larger cells weren't tried in compounds. A search with three times the starts and no symmetry changed one of 13 cases drawn at random, none of them an interstitial, by over 0.01 eV. That was Ni in TiN, by 0.06, which can leave its site in several directions. A metal's expansion is an estimate, corrected by the finer mesh's stress and a guessed stiffness, and can differ by 0.05 Å from its relaxed structure's.", "segregation_energy_on_the_tighter_site_in_the_fault's_middle_plane_eV": {"r2SCAN": -0.819, "PBEsol": -0.824, "RPBE": -0.757}, "agreement": "The methods agree on the sign. They span 0.067, or 8% of their mean size.", "sites": [{"height_ang": 0.0, "segregation_energy_eV": {"r2SCAN": -0.819, "PBEsol": -0.824, "RPBE": -0.757}, "r2SCAN": {"without_the_guest": {"neighbours_ang": "2 Ru at 2.526, 4 Ru at 2.610, 2 Ru at 2.617, 1 Ru at 2.623, 2 Ru at 2.704", "bader_charge_e": 0.0}, "neighbours_ang": "2 Ru at 2.522, 1 Ru at 2.614, 4 Ru at 2.635, 2 Ru at 2.677, 2 Ru at 2.713", "move_off_the_site_ang": 0.05, "bader_charge_e": -0.16, "segregation_on_the_coarser_mesh_eV": -0.86}}, {"height_ang": 0.0, "segregation_energy_eV": {"r2SCAN": 0.118, "PBEsol": 0.108, "RPBE": 0.087}, "r2SCAN": {"without_the_guest": {"neighbours_ang": "2 Ru at 2.617, 1 Ru at 2.623, 2 Ru at 2.704, 4 Ru at 2.726, 4 Ru at 2.886", "bader_charge_e": 0.0}, "neighbours_ang": "2 Ru at 2.604, 1 Ru at 2.614, 2 Ru at 2.741, 4 Ru at 2.756, 4 Ru at 2.951", "move_off_the_site_ang": 0.02, "bader_charge_e": -0.14, "segregation_on_the_coarser_mesh_eV": 0.074}}, {"height_ang": -1.89, "segregation_energy_eV": {"r2SCAN": -0.111}, "r2SCAN": {"without_the_guest": {"neighbours_ang": "3 Ru at 2.609, 1 Ru at 2.675, 2 Ru at 2.685, 2 Ru at 2.704, 2 Ru at 2.716, 2 Ru at 2.726", "bader_charge_e": -0.01}, "neighbours_ang": "1 Ru at 2.537, 2 Ru at 2.622, 1 Ru at 2.677, 2 Ru at 2.699, 2 Ru at 2.736, 2 Ru at 2.779, 2 Ru at 2.803", "move_off_the_site_ang": 0.07, "bader_charge_e": -0.16, "segregation_on_the_coarser_mesh_eV": -0.147}}, {"height_ang": -8.07, "segregation_energy_eV": {"r2SCAN": 0.014}, "r2SCAN": {"without_the_guest": {"neighbours_ang": "6 Ru at 2.642, 6 Ru at 2.705", "bader_charge_e": 0.0}, "neighbours_ang": "4 Ru at 2.665, 2 Ru at 2.671, 4 Ru at 2.733, 2 Ru at 2.742", "move_off_the_site_ang": 0.01, "bader_charge_e": -0.16, "segregation_on_the_coarser_mesh_eV": 0.008}}, {"height_ang": -8.41, "role": "the reference", "stands_at_eV": 0.0, "r2SCAN": {"without_the_guest": {"neighbours_ang": "6 Ru at 2.643, 4 Ru at 2.702, 2 Ru at 2.705", "bader_charge_e": 0.0}, "neighbours_ang": "6 Ru at 2.667, 2 Ru at 2.724, 2 Ru at 2.732, 2 Ru at 2.747", "move_off_the_site_ang": 0.01, "bader_charge_e": -0.16}}], "relaxation_volume_at_the_reference_from_the_cell's_pressure_r2SCAN_ang3": 1.3, "clean_fault_r2SCAN": {"energy_mJ_per_m2": 589, "expansion_along_the_normal_ang": 0.06, "volume_for_each_site_ang3": 13.55}, "perfect_crystal_r2SCAN": {"space_group": "P6_3/mmc (194)", "unstrained_cell_to_which_the_indices_refer": {"a_ang": 2.704, "b_ang": 2.704, "c_ang": 4.263, "alpha": 90.0, "beta": 90.0, "gamma": 120.0}, "bulk_modulus_at_fixed_shape_and_sites_GPa": 338}, "structures_r2SCAN": {"about": "The atoms are those nearest the guest, in Å from it, with z along the fault's normal.", "cell_ang": [[0.0, -9.727, 0.0], [9.465, 4.864, 0.0], [0.0, 0.0, 37.078]], "at_a_height_of_0.0_ang": ["As 0.000 0.000 0.000", "Ru 0.000 -1.151 -2.244", "Ru 0.000 -1.151 2.244", "Ru 0.000 2.614 0.000", "Ru 1.393 1.155 -1.916", "Ru 1.393 1.155 1.916", "Ru -1.393 1.155 -1.916", "Ru -1.393 1.155 1.916", "Ru 1.338 -2.318 0.000", "Ru -1.338 -2.318 0.000", "Ru 2.713 -0.053 0.000", "Ru -2.713 -0.053 0.000", "Ru 2.709 -1.147 -2.284", "Ru 2.709 -1.147 2.284", "Ru -2.709 -1.147 -2.284", "Ru -2.709 -1.147 2.284", "Ru -2.713 2.571 0.000", "Ru 2.713 2.571 0.000", "Ru 0.000 -3.714 -1.871", "Ru 0.000 -3.714 1.871", "Ru 1.351 -0.022 -4.293", "Ru 1.351 -0.022 4.293", "Ru -1.351 -0.022 -4.293", "Ru -1.351 -0.022 4.293", "Ru 0.000 2.234 -3.967", "Ru 0.000 2.234 3.967", "Ru -1.351 3.723 -2.271", "Ru -1.351 3.723 2.271", "Ru 1.351 3.723 -2.271", "Ru 1.351 3.723 2.271"], "at_the_reference": ["As 0.000 0.000 0.000", "Ru 0.000 -2.646 0.326", "Ru 1.355 2.271 0.344", "Ru -1.356 -1.505 -1.735", "Ru 1.356 -1.505 -1.735", "Ru -1.355 2.271 0.344", "Ru 0.000 1.147 2.411", "Ru -1.377 -1.123 2.064", "Ru 1.377 -1.123 2.064", "Ru 2.732 0.001 0.005", "Ru -2.732 0.001 0.005", "Ru 1.358 1.148 -2.093", "Ru -1.358 1.148 -2.093", "Ru -2.708 -2.616 0.335", "Ru 2.708 -2.616 0.335", "Ru 2.707 1.129 2.394", "Ru -2.707 1.129 2.394", "Ru 0.000 -0.365 -3.776", "Ru 0.000 3.383 -1.722", "Ru 0.000 -3.720 -2.055", "Ru 0.000 3.737 2.037", "Ru 1.353 0.001 4.439", "Ru -1.353 -3.741 2.390", "Ru 1.353 -3.741 2.390", "Ru -1.353 0.001 4.439", "Ru 4.058 2.255 0.337", "Ru -4.060 -1.489 -1.722", "Ru -4.058 2.255 0.337", "Ru 4.060 -1.489 -1.722", "Ru -2.706 -0.364 -3.774"]}, "run_times": ["r²SCAN relaxation of the perfect crystal, in the DFT code (2 atoms): 19 s on 8 vCPUs (AMD EPYC).", "a search of a boundary's structures on the learned potential PET-MAD (36 atoms): 39 s on 16 vCPUs (Intel Xeon).", "r²SCAN relaxation of a fault, with single points of it and of the perfect crystal, in the DFT code (36 atoms): 875 s on 16 vCPUs (AMD EPYC).", "a search of a guest's sites and forms on the learned potential PET-MAD (252 atoms): 99 s on 16 vCPUs (AMD EPYC).", "r²SCAN runs of the wide cell without a guest, in the DFT code, 2 runs (252 atoms): 846 to 3,319 s each on 16 vCPUs (Intel Xeon, Intel Xeon 6975P-C).", "r²SCAN relaxation and single point of a guest at one site, in the DFT code, 5 runs (252 atoms): 3,203 to 7,105 s each on 32 vCPUs (AMD EPYC, AMD EPYC 9755, Intel Xeon).", "PBEsol search for the perfect crystal's volume, in the DFT code (2 atoms): 7 s on 8 vCPUs (AMD EPYC).", "PBEsol single points on r²SCAN's structures, in the DFT code, 3 runs (252 atoms): 1,784 to 3,214 s each on 32 vCPUs (AMD EPYC 9755, Intel Xeon).", "RPBE search for the perfect crystal's volume, in the DFT code (2 atoms): 9 s on 8 vCPUs (AMD EPYC).", "RPBE single points on r²SCAN's structures, in the DFT code, 3 runs (252 atoms): 1,671 to 2,455 s each on 32 vCPUs (AMD EPYC 9755, Intel Xeon)."]}